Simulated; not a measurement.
{"material": "Pnnm CrB₄(101) on P6₃mc InN(10-10)", "family": "metals on semiconductors and insulators", "design": {"substrate": "InN", "film": "CrB4", "fit": 1}, "method": "One abrupt interface between two stoichiometric slabs in vacuum, at 0 K, with the film strained to the substrate. Indices are on the axes of each space group's standard setting. Each crystal was relaxed beforehand in r²SCAN+rVV10 in VASP. The learned potential PET-MAD ranked its faces and endings, and with D3 chose the arrangement, and but for magnetic metals and some other magnets set the film's thinning and inner displacements and each slab's far face, which DFT holds as they are. r²SCAN+rVV10 in our DFT code (PAW, 480 eV, dipole correction) relaxed up to 6 Å on each side of the interface, and the same atoms of each slab alone, for up to three pairs of endings. The values are those of the pair with the highest work of separation less the cost of its two cuts, which is the potential's less what the bare slabs gain in DFT. Band edges are those of the unstrained bulk crystals in HSE06, plus any spin–orbit shift from r²SCAN in VASP, lined up by the atoms' potentials in each slab's middle, and followed to the interface along any field there.", "check_against_measurements": {"summary": "The barriers were compared with published measurements on 249 pairs, whatever face was measured and with a pair's two barriers related by its measured gap, and were 0.45 eV off for electrons and 0.53 for holes (root mean square), with the largest misses on wide gaps. Their differences between two substrates under one metal beat predicting none, though for electrons only narrowly without the gaps of over 5 eV, but those between two metals on one substrate didn't: they were 0.44 eV off against 0.38, though 70% of those measured at 0.2 eV or more had the right sign. The works were compared with those of 62 pairs, mostly from liquid drops on ceramics or glass and then raised by 28% (the median by which the solid metals' calculated surface energies exceed their liquids' measured surface tensions), and were 0.76 J/m² too high on average, most of all on nitrides, SiC and diamond, and their differences were worse than predicting none (1.04 against 0.54 J/m²). The dipole is unchecked. Where two metals' barriers were calculated to differ by 0.65 eV or more, the measured difference was typically a third of that, so a ranking of metals is the calculation's, and may not hold in real contacts. The 25 electron barriers that were calculated at 0.6 eV or less, with 1.5 eV or more for holes, were 0.5 eV too low on average. About a fifth of the library was added after this comparison: most of its magnets, ordered alloys and semimetals, every crystal of over 24 atoms, and those with Pr, Nd or a noble gas. Eleven electron barriers with those metals, seven of them Cr's, were then 0.77 eV off, or 0.43 without Cr on BN, which was 2.2 eV too low. Three more were stopped unfinished.", "properties": {"electron barrier": {"bar": "missed, with an error in a change of substrate of 0.63 eV, against a bar of 0.40 and 1.31 for predicting no change", "least_change_taken_as_resolved": "0.65 eV"}, "hole barrier": {"bar": "missed, with an error in a change of substrate of 0.80 eV, against a bar of 0.40 and 1.71 for predicting no change", "least_change_taken_as_resolved": "0.8 eV"}}, "failed": {"a barrier's change between two metals on one substrate": "an error of 0.44 eV, against a bar of 0.40 and 0.38 for predicting no change", "work of separation": "an error in a change of 1.04 J/m², against a bar of 0.45 and 0.54 for predicting no change"}}, "known_limit": "Against measurements of liquid metals on crystals with a gap, this method's works of separation did worse than predicting no change. They are those of ideal, clean faces, and can be many times the measured ones, above all on diamond, SiC and nitrides.", "warnings": ["Nothing tests how far the two crystals would react in time, or whether this interface could be grown. Other faces, endings or oxygen contents can give very different values."], "caution": "Some of these results are doubtful; see the notes after them.", "substrate": {"formula": "InN", "space_group": "P6_3mc", "lattice_lengths_A": [3.54, 3.54, 5.723], "face": "(10-10)", "cells_in_the_ending": 1, "outer_planes_before_relaxing": "InN, InN at 1.0 Å", "on_the_relaxed_bare_face": "each element's outermost atom lies at a depth of 0.0 Å for N and 0.3 Å for In", "hse06_gap_eV": 0.68, "r2scan_rvv10_gap_without_spin_orbit_coupling_eV": 0.04, "spin_orbit_coupling_included": true, "bare_ionisation_energy_eV": 5.89, "bare_electron_affinity_eV": 5.21}, "film": {"formula": "CrB4", "space_group": "Pnnm", "lattice_lengths_A": [4.706, 5.452, 2.845], "face": "(101)", "cells_in_the_ending": 1, "outer_planes_before_relaxing": "B₄, Cr₂ at 0.5 Å, B₄ at 1.0 Å, B₄ at 2.5 Å", "on_the_relaxed_bare_face": "each element's outermost atom lies at a depth of 0.0 Å for B and 0.5 Å for Cr", "note": "The lattice lengths are the unstrained crystal's, and the bare levels the strained film's.", "bare_work_function_eV": 5.35}, "fit": "2 cells of CrB₄(101) on 3 of InN(10-10), with [10-1] along [0001], in 60.8 Å² and 196 atoms; the film is strained by +4.1% and −2.6% in the plane and +0.4% along its normal", "values": {"electron_barrier_eV": -0.75, "hole_barrier_eV": 1.44, "work_of_separation_J_per_m2": 2.69, "shortest_distance_across_A": 1.53, "interface_dipole_eV": 0.9}, "standard_errors": {"electron_barrier_eV": 0.75, "hole_barrier_eV": 0.75, "interface_dipole_eV": 0.75}, "definitions": {"electron_barrier_eV": "The substrate's conduction edge less the Fermi level.", "hole_barrier_eV": "The Fermi level less the substrate's valence edge.", "work_of_separation_J_per_m2": "The energy to part the interface into two relaxed slabs, with the film still strained.", "shortest_distance_across_A": "The shortest distance between an atom of the substrate and one of the film.", "interface_dipole_eV": "How far joining raises the film's levels against the substrate's, from where a common vacuum level puts them.", "standard_errors": "Rough allowances for tied endings, a field in a slab, charge in r²SCAN's bands or a semimetal's gap on the k-mesh. They aren't statistical, and leave out the method's own error."}, "search": ["the learned potential PET-MAD, with D3's dispersion, relaxed 32 placings, and has a work of separation of 2.75 J/m² for this one", "InN ends, before relaxing and in one cell of its face, in InN, InN at 1.0 Å", "CrB₄ ends, before relaxing and in one cell of its face, in B₄, Cr₂ at 0.5 Å, B₄ at 1.0 Å, B₄ at 2.5 Å"], "other_endings": [], "bonding": "shortest distance across 1.53 Å (B–N, the film's atom first); contacts within 1.17 times their covalent radii and 0.7 Å of both atoms' shortest: B–N 4.9 per nm² at 1.53–1.56 Å, B–In 6.6 per nm² at 2.33–2.56 Å, Cr–In 3.3 per nm² at 2.63–2.80 Å", "structure": {"cell_A": [[0.0, 5.723, 0.0], [-10.621, 0.0, 0.0], [0.0, 0.0, 48.0]], "symbols": "In N In N In N In N In N In N In N In N In N In N In N In N In N In N In N In N In N In N In N In N In N In N In N In N In N In N In N In N In N In N In N In N In N In N In N In N In N In N In N In N In N In N In N In N In N In N In N In N B B B B Cr Cr B B B B B B B B Cr Cr B B B B B B B B Cr Cr B B B B B B B B Cr Cr B B B B B B B B Cr Cr B B B B B B B B Cr Cr B B B B B B B B Cr Cr B B B B B B B B Cr Cr B B B B B B B B Cr Cr B B B B B B B B Cr Cr B B B B", "substrate_atoms": 96, "positions_from_the_learned_potential_A": [[-5.31, 5.55, 6.85], [-5.31, 3.54, 6.56], [-7.08, 2.88, 7.49], [-7.08, 0.72, 7.57], [-3.54, 5.71, 9.67], [-3.54, 3.56, 9.61], [-5.31, 2.89, 10.62], [-5.31, 0.71, 10.63], [-5.31, 0.01, 12.68], [-5.31, 3.57, 12.68], [-7.08, 2.87, 13.7], [-7.08, 0.7, 13.7], [-3.54, 0.01, 15.75], [-3.54, 3.57, 15.75], [-5.31, 2.87, 16.77], [-5.31, 0.7, 16.77], [-5.31, 0.01, 18.81], [-5.31, 3.57, 18.81], [-7.08, 2.87, 19.83], [-7.08, 0.7, 19.83], [-3.54, 0.01, 21.88], [-3.54, 3.57, 21.88], [-5.31, 2.87, 22.9], [-5.31, 0.7, 22.9], [-5.3, 0.04, 24.97], [-5.31, 3.6, 24.93], [-7.09, 2.86, 25.88], [-7.1, 0.7, 26.01], [-3.56, 0.1, 28.19], [-3.53, 3.69, 27.89], [-5.33, 3.05, 28.88], [-5.45, 0.83, 29.05], [-1.77, 5.55, 6.85], [-1.77, 3.54, 6.56], [-3.54, 2.88, 7.49], [-3.54, 0.72, 7.57], [-0.0, 5.71, 9.67], [-0.0, 3.56, 9.61], [-1.77, 2.89, 10.62], [-1.77, 0.71, 10.63], [-1.77, 0.01, 12.68], [-1.77, 3.57, 12.68], [-3.54, 2.87, 13.7], [-3.54, 0.7, 13.7], [-0.0, 0.01, 15.75], [-0.0, 3.57, 15.75], [-1.77, 2.87, 16.77], [-1.77, 0.7, 16.77], [-1.77, 0.01, 18.81], [-1.77, 3.57, 18.81], [-3.54, 2.87, 19.83], [-3.54, 0.7, 19.83], [-0.0, 0.01, 21.88], [-0.0, 3.57, 21.88], [-1.77, 2.87, 22.9], [-1.77, 0.7, 22.9], [-1.78, 0.03, 24.96], [-1.77, 3.59, 24.92], [-3.54, 2.91, 25.89], [-3.51, 0.74, 26.1], [-10.54, 5.67, 28.04], [-10.61, 3.53, 27.87], [-1.78, 2.94, 28.88], [-1.4, 0.8, 29.4], [-8.85, 5.55, 6.85], [-8.85, 3.54, 6.56], [-0.0, 2.88, 7.49], [-0.0, 0.72, 7.57], [-7.08, 5.71, 9.67], [-7.08, 3.56, 9.61], [-8.85, 2.89, 10.62], [-8.85, 0.71, 10.63], [-8.85, 0.01, 12.68], [-8.85, 3.57, 12.68], [-10.62, 2.87, 13.7], [-10.62, 0.7, 13.7], [-7.08, 0.01, 15.75], [-7.08, 3.57, 15.75], [-8.85, 2.87, 16.77], [-8.85, 0.7, 16.77], [-8.85, 0.01, 18.81], [-8.85, 3.57, 18.81], [-10.62, 2.87, 19.83], [-10.62, 0.7, 19.83], [-7.08, 0.01, 21.88], [-7.08, 3.57, 21.88], [-8.85, 2.87, 22.9], [-8.85, 0.7, 22.9], [-8.85, 0.01, 24.93], [-8.85, 3.57, 24.92], [-10.62, 2.85, 25.86], [-10.61, 0.69, 26.03], [-7.12, 5.7, 28.03], [-7.15, 3.56, 27.88], [-8.88, 2.86, 28.95], [-8.81, 0.59, 29.33], [-3.08, 2.2, 41.44], [-3.88, 5.06, 41.44], [-1.47, 2.49, 41.29], [-0.17, 5.35, 41.29], [-10.12, 3.19, 40.98], [-2.15, 0.33, 40.97], [-2.86, 3.86, 40.77], [-4.1, 1.0, 40.76], [-1.2, 4.17, 40.58], [-0.45, 1.3, 40.58], [-3.12, 0.71, 39.2], [-3.84, 3.57, 39.2], [-1.45, 1.03, 39.02], [-0.2, 3.89, 39.02], [-10.11, 1.73, 38.61], [-2.16, 4.59, 38.61], [-2.86, 2.4, 38.23], [-4.1, 5.26, 38.23], [-1.2, 2.68, 38.08], [-0.46, 5.54, 38.08], [-3.12, 4.95, 36.76], [-3.84, 2.08, 36.76], [-1.45, 5.24, 36.6], [-0.2, 2.38, 36.6], [-10.12, 0.2, 36.2], [-2.15, 3.06, 36.2], [-2.86, 0.88, 35.8], [-4.11, 3.74, 35.8], [-1.18, 1.17, 35.64], [-0.47, 4.03, 35.64], [-3.11, 3.41, 34.33], [-3.84, 0.55, 34.33], [-1.45, 3.7, 34.17], [-0.2, 0.83, 34.17], [-10.12, 4.38, 33.76], [-2.14, 1.51, 33.8], [-2.85, 5.06, 33.39], [-4.11, 2.19, 33.41], [-1.18, 5.4, 33.17], [-0.45, 2.5, 33.24], [-3.1, 1.93, 31.88], [-3.85, 4.79, 31.86], [-1.42, 2.2, 31.8], [-0.21, 5.06, 31.63], [-10.12, 2.92, 31.41], [-2.17, 0.06, 31.36], [-2.86, 3.58, 31.11], [-4.12, 0.73, 31.23], [-1.26, 3.85, 30.98], [-0.54, 1.09, 30.65], [-8.39, 2.2, 41.44], [-9.2, 5.06, 41.44], [-6.78, 2.49, 41.29], [-5.49, 5.35, 41.29], [-4.81, 3.19, 40.98], [-7.46, 0.33, 40.97], [-8.17, 3.86, 40.77], [-9.41, 1.0, 40.76], [-6.51, 4.17, 40.58], [-5.76, 1.3, 40.58], [-8.43, 0.71, 39.2], [-9.15, 3.57, 39.2], [-6.76, 1.03, 39.02], [-5.51, 3.89, 39.02], [-4.8, 1.73, 38.61], [-7.47, 4.59, 38.61], [-8.17, 2.4, 38.23], [-9.42, 5.26, 38.23], [-6.51, 2.68, 38.08], [-5.77, 5.54, 38.08], [-8.44, 4.95, 36.76], [-9.15, 2.08, 36.76], [-6.76, 5.24, 36.6], [-5.51, 2.38, 36.6], [-4.81, 0.2, 36.2], [-7.46, 3.06, 36.2], [-8.17, 0.88, 35.8], [-9.42, 3.74, 35.8], [-6.49, 1.17, 35.64], [-5.78, 4.03, 35.64], [-8.42, 3.41, 34.31], [-9.16, 0.54, 34.32], [-6.76, 3.68, 34.16], [-5.52, 0.83, 34.17], [-4.82, 4.37, 33.78], [-7.46, 1.49, 33.76], [-8.19, 5.1, 33.33], [-9.4, 2.21, 33.35], [-6.5, 5.37, 33.18], [-5.79, 2.49, 33.21], [-8.45, 1.87, 31.85], [-9.18, 4.79, 31.84], [-6.75, 2.16, 31.65], [-5.52, 5.09, 31.69], [-4.8, 2.92, 31.46], [-7.48, 0.03, 31.34], [-8.16, 3.58, 31.09], [-9.42, 0.74, 30.74], [-6.53, 3.85, 30.93], [-5.67, 0.94, 30.56]], "relaxed_positions_A": [[-5.31, 5.55, 6.85], [-5.31, 3.54, 6.56], [-7.08, 2.88, 7.49], [-7.08, 0.72, 7.57], [-3.54, 5.71, 9.67], [-3.54, 3.56, 9.61], [-5.31, 2.89, 10.62], [-5.31, 0.71, 10.63], [-5.31, 0.01, 12.68], [-5.31, 3.57, 12.68], [-7.08, 2.87, 13.7], [-7.08, 0.7, 13.7], [-3.54, 0.01, 15.75], [-3.54, 3.57, 15.75], [-5.31, 2.87, 16.77], [-5.31, 0.7, 16.77], [-5.31, 0.01, 18.81], [-5.31, 3.57, 18.81], [-7.08, 2.87, 19.83], [-7.08, 0.7, 19.83], [-3.54, 0.01, 21.88], [-3.54, 3.57, 21.88], [-5.31, 2.87, 22.9], [-5.31, 0.7, 22.9], [-5.28, 0.04, 24.99], [-5.3, 3.6, 24.92], [-7.07, 2.87, 25.88], [-7.09, 0.71, 26.01], [-3.5, 0.12, 28.25], [-3.5, 3.71, 27.89], [-5.3, 3.08, 28.91], [-5.42, 0.84, 29.1], [-1.77, 5.55, 6.85], [-1.77, 3.54, 6.56], [-3.54, 2.88, 7.49], [-3.54, 0.72, 7.57], [-0.0, 5.71, 9.67], [-0.0, 3.56, 9.61], [-1.77, 2.89, 10.62], [-1.77, 0.71, 10.63], [-1.77, 0.01, 12.68], [-1.77, 3.57, 12.68], [-3.54, 2.87, 13.7], [-3.54, 0.7, 13.7], [0.0, 0.01, 15.75], [0.0, 3.57, 15.75], [-1.77, 2.87, 16.77], [-1.77, 0.7, 16.77], [-1.77, 0.01, 18.81], [-1.77, 3.57, 18.81], [-3.54, 2.87, 19.83], [-3.54, 0.7, 19.83], [0.0, 0.01, 21.88], [0.0, 3.57, 21.88], [-1.77, 2.87, 22.9], [-1.77, 0.7, 22.9], [-1.78, 0.03, 24.97], [-1.76, 3.6, 24.91], [-3.53, 2.92, 25.91], [-3.51, 0.75, 26.12], [-10.54, 5.7, 28.03], [-10.59, 3.56, 27.86], [-1.74, 2.97, 28.9], [-1.44, 0.81, 29.38], [-8.85, 5.55, 6.85], [-8.85, 3.54, 6.56], [0.0, 2.88, 7.49], [-0.0, 0.72, 7.57], [-7.08, 5.71, 9.67], [-7.08, 3.56, 9.61], [-8.85, 2.89, 10.62], [-8.85, 0.71, 10.63], [-8.85, 0.01, 12.68], [-8.85, 3.57, 12.68], [-10.62, 2.87, 13.7], [-10.62, 0.7, 13.7], [-7.08, 0.01, 15.75], [-7.08, 3.57, 15.75], [-8.85, 2.87, 16.77], [-8.85, 0.7, 16.77], [-8.85, 0.01, 18.81], [-8.85, 3.57, 18.81], [-10.62, 2.87, 19.83], [-10.62, 0.7, 19.83], [-7.08, 0.01, 21.88], [-7.08, 3.57, 21.88], [-8.85, 2.87, 22.9], [-8.85, 0.7, 22.9], [-8.84, 0.01, 24.93], [-8.84, 3.58, 24.9], [-10.61, 2.86, 25.86], [-10.6, 0.7, 26.0], [-7.12, 5.73, 28.06], [-7.11, 3.59, 27.86], [-8.85, 2.91, 28.95], [-8.84, 0.64, 29.29], [-3.09, 2.17, 41.48], [-3.9, 5.03, 41.48], [-1.49, 2.46, 41.33], [-0.19, 5.32, 41.33], [-10.14, 3.16, 41.02], [-2.16, 0.3, 41.01], [-2.88, 3.83, 40.8], [-4.11, 0.97, 40.8], [-1.22, 4.13, 40.62], [-0.46, 1.27, 40.62], [-3.14, 0.68, 39.23], [-3.86, 3.54, 39.23], [-1.46, 1.0, 39.06], [-0.22, 3.86, 39.06], [-10.13, 1.7, 38.65], [-2.18, 4.56, 38.65], [-2.88, 2.37, 38.27], [-4.12, 5.23, 38.27], [-1.21, 2.65, 38.11], [-0.47, 5.51, 38.11], [-3.14, 4.92, 36.79], [-3.85, 2.05, 36.79], [-1.47, 5.21, 36.63], [-0.22, 2.35, 36.63], [-10.14, 0.17, 36.24], [-2.17, 3.03, 36.24], [-2.87, 0.84, 35.84], [-4.12, 3.71, 35.84], [-1.2, 1.14, 35.68], [-0.49, 4.0, 35.68], [-3.13, 3.41, 34.35], [-3.86, 0.54, 34.36], [-1.46, 3.7, 34.2], [-0.22, 0.82, 34.2], [-10.14, 4.37, 33.79], [-2.16, 1.5, 33.84], [-2.88, 5.05, 33.43], [-4.12, 2.17, 33.44], [-1.2, 5.36, 33.22], [-0.46, 2.47, 33.28], [-3.1, 1.95, 31.91], [-3.88, 4.79, 31.86], [-1.41, 2.14, 31.83], [-0.24, 5.04, 31.63], [-10.14, 2.93, 31.43], [-2.19, 0.07, 31.44], [-2.89, 3.57, 31.11], [-4.16, 0.73, 31.27], [-1.29, 3.82, 31.02], [-0.57, 1.03, 30.66], [-8.4, 2.17, 41.48], [-9.21, 5.03, 41.48], [-6.8, 2.46, 41.33], [-5.5, 5.32, 41.33], [-4.83, 3.16, 41.02], [-7.47, 0.3, 41.01], [-8.19, 3.83, 40.8], [-9.43, 0.97, 40.8], [-6.53, 4.13, 40.62], [-5.77, 1.27, 40.62], [-8.45, 0.68, 39.23], [-9.17, 3.54, 39.23], [-6.77, 1.0, 39.06], [-5.53, 3.86, 39.06], [-4.82, 1.7, 38.65], [-7.49, 4.56, 38.65], [-8.19, 2.37, 38.27], [-9.43, 5.23, 38.27], [-6.52, 2.65, 38.11], [-5.78, 5.51, 38.11], [-8.45, 4.92, 36.79], [-9.16, 2.05, 36.79], [-6.78, 5.21, 36.63], [-5.53, 2.35, 36.63], [-4.83, 0.17, 36.24], [-7.48, 3.03, 36.24], [-8.18, 0.84, 35.84], [-9.43, 3.71, 35.84], [-6.51, 1.14, 35.68], [-5.8, 4.0, 35.68], [-8.44, 3.42, 34.33], [-9.17, 0.54, 34.34], [-6.77, 3.68, 34.19], [-5.53, 0.82, 34.2], [-4.83, 4.36, 33.81], [-7.48, 1.49, 33.8], [-8.2, 5.08, 33.37], [-9.42, 2.2, 33.38], [-6.52, 5.36, 33.22], [-5.8, 2.47, 33.24], [-8.47, 1.87, 31.86], [-9.2, 4.8, 31.82], [-6.76, 2.13, 31.67], [-5.56, 5.05, 31.72], [-4.82, 2.92, 31.49], [-7.5, 0.03, 31.4], [-8.18, 3.58, 31.09], [-9.43, 0.75, 30.72], [-6.54, 3.82, 30.95], [-5.7, 0.93, 30.6]], "largest_force_eV_per_A": 0.077}, "notes_on_the_results": {"warnings": ["r²SCAN all but closes InN's gap, so its edges are less sure.", "The Fermi level has reached r²SCAN's own conduction band, whose carriers hold it back, so the barriers are less sure. The edges are read just behind the relaxed atoms.", "A negative barrier's size isn't reliable, since the edges were corrected after the charge had settled, and the k-mesh misses the band's extremum. It means that there is little or no barrier, and that the other is about the gap."]}, "run_times": ["structure search with the learned potential PET-MAD and D3 (196 atoms): 404 s on 16 vCPUs (AMD EPYC).", "r²SCAN+rVV10 potentials and edges of a bulk crystal in our DFT code (4 atoms): 4 s on 16 vCPUs (AMD EPYC).", "HSE06 band edges of a bulk crystal in our DFT code (4 atoms): 6 s on 16 vCPUs (AMD EPYC).", "r²SCAN+rVV10 relaxation of a slab in our DFT code, 3 runs (96 to 196 atoms): 53 to 288 s each on 16 vCPUs (AMD EPYC).", "r²SCAN+rVV10 single point of a slab in our DFT code, 3 runs (96 to 196 atoms): 90 to 700 s each on 16 vCPUs (Intel Xeon)."]}